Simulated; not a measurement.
{"title": "Electromigration barriers: the Al vacancy in CuAl", "crystal": {"formula": "CuAl", "structure": "space group C2/m", "space group": "C2/m (12)", "r²SCAN conventional cell's edges in Å, and its angles": [11.975, 4.066, 6.854, 90.0, 124.883, 90.0]}, "method": "Plane-wave PAW DFT in our DFT code, in a periodic cell of 100 sites, at the perfect crystal's lattice at 0 K, with no spin–orbit coupling or zero-point energy. The learned potential PET-MAD proposed the starting structures, and gives none of the values. Structures and vibrations are r²SCAN's, without spin, with 0.25 eV of Gaussian smearing and k-points about 0.26 Å⁻¹ apart. Energies are single points on an interpolated mesh that is three times as fine, extrapolated from 0.15 eV of smearing to none, each with a search for lower electronic and magnetic states at 0.34 Å⁻¹. PBEsol and RPBE take those structures, scaled to their own volumes of the crystal. The smooth cutoff's middle is 450 eV in r²SCAN and 360 eV in the others. Each energy is corrected to zero pressure, by r²SCAN's stress and bulk modulus. The vibrations of form 2, form 4 and the saddle of hop 4 were run separately, in 29 minutes on an H100, and aren't among its listed runs.", "lab_check": "This method missed its lab check. The main method differed from the measured values of 12 energies of vacancies' formation and migration by 12% on average; 5 elements' activation energies of self-diffusion by 3% on average; 5 elements' diffusion coefficients at high temperatures by a factor of 6.9 on average (all too low); 7 tracers' activation energies in compounds by 27% on average (5 too high); and 4 tracers' diffusion coefficients in compounds by a factor of 110 on average (all too low). Those are in Al, Co, Cu, Mo, MoSi2, Ni2Si, Ni3Al, NiAl, TiAl and W, and we found no firm value for Ru, Rh or Ir. Only the compounds' tracers were outside our limits. Compounds were taken as exactly stoichiometric, though a slight excess of one element can move their energies by more than these misses.", "our_tests": "In r²SCAN, in five or six crystals of high symmetry, cells of over twice the size moved 24 single defects' formation energies by 2% on average (0.13 eV at most), and 10 vacancies' barriers by 2% (0.08 eV). One of those cells' 9 searches for an interstitial missed its lowest form, by 0.2 eV. Denser k-points moved such energies by under 1% on average, and prefactors by up to threefold. A second search, on another potential, repeated 20 of 20 defects' barriers, and VASP's single points differed on 13 by under 1% on average (0.04 eV at most). A search can still miss a lower form or route. ", "about": "As this defect travels it carries 1 Al atom the other way. A migration barrier is the highest saddle of the lowest route found on which the defect advances without end, over the lowest form that has the same atoms, which needn't lie on that route. How much it carries depends on its number too, so the activation energy adds its formation energy, with atoms taken from or given to the bulk. That is an effective energy at 300 °C, with the chemical potentials that the bulk's single defects set at the exact composition. Rates are from classical harmonic transition-state theory, with the forms in equilibrium with each other, and are poor for barriers under about 0.15 eV. All methods use r²SCAN's vibrations of all the free atoms, in which any mode under 1.0 THz counts as that, but for a saddle's unstable one. Diffusion is that of a walk on the listed hops. A hop with no prefactor of its own takes that of r²SCAN's limiting one, and a form with no vibrations of its own takes the entropy of r²SCAN's lowest. The walk's count of parallel paths can be threefold off. The temperatures stand for a working chip, an accelerated test and the hottest step in making its wiring, at zero pressure. The current's force isn't calculated here. Since a and c aren't at right angles, a route along either counts for both, by its component, and some other direction in their plane may have a higher barrier. Lengths are in Å, volumes in Å³, charges in e and moments in μB. Bader charges are rough, and are left out where the program found their basins unstable. In r²SCAN the Al vacancy rests at 0 K as Cu vacancy and Cu on Al's site, which is 0.15 eV lower, and its barrier counts from there.", "search": {"about": "The potential tried hops of near atoms of either element into an empty site, and of two in a chain where one alone fell back. The defect had to stay within about 5 Å across, with at most three further misplaced atoms or empty sites. It sought no saddle over 7 eV. r²SCAN screened the likely hops by single points, and refined the lowest routes by climbing-image elastic bands.", "on the potential": {"forms": 239, "elastic bands": 626}, "in r²SCAN": {"single points": 45, "relaxations": 7, "elastic bands": 4}}, "effective formation energy of its lowest form, eV": {"r²SCAN": 0.85, "PBEsol": 0.79, "RPBE": 0.69, "spread": "0.17 eV, or 21% of their mean size"}, "binding energy of form 1 against its parts far apart (Cu vacancy and Cu on Al's site), in eV, positive if bound": {"r²SCAN": -0.03, "PBEsol": -0.01, "RPBE": -0.02}, "supercell": [[2.0673, 10.164, 5.6228], [-2.0673, 10.164, -5.6228], [-11.975, 0.0, -0.0005]], "perfect crystal, in r²SCAN": {"Al": {"mean Bader charge": 1.52, "mean Bader volume": 8.84}, "Cu": {"mean Bader charge": -1.52, "mean Bader volume": 18.56}}, "forms, with energies over each method's lowest": [{"form": 1, "energy, eV": {"r²SCAN": 0.0, "PBEsol": 0.0, "RPBE": 0.0}, "in r²SCAN": {"parts": [{"part": "Cu vacancy", "site's multiplicity and symmetry": "4, m", "neighbours": {"Al": "1 at 2.28, 1 at 2.31, 1 at 2.40, 1 at 2.41, 1 at 2.53, 1 at 2.57", "Cu": "2 at 2.56, 1 at 2.62, 1 at 2.64, 1 at 2.65, 1 at 3.09"}, "neighbours in the perfect cell": {"Al": "1 at 2.49, 2 at 2.53, 2 at 2.55, 1 at 2.61, 1 at 2.66", "Cu": "1 at 2.54, 2 at 2.62, 1 at 2.63, 1 at 3.10"}, "neighbours' mean Bader charges": {"Al": 1.46, "Cu": -1.52}}, {"part": "Cu on Al's site", "site's multiplicity and symmetry": "2, 2/m", "neighbours": {"Cu": "2 at 2.39, 2 at 2.56, 1 at 2.58", "Al": "1 at 2.64, 1 at 2.67, 1 at 2.69, 1 at 2.74, 1 at 2.77, 1 at 2.79"}, "Bader charge": -0.52, "Bader volume": 15.4}], "the parts' distances from each other, from an antisite's lattice site": [2.55], "structure": {"elements, in order": "Al49Cu50", "positions": [[-7.9989, 8.1078, -3.0479], [-12.0257, 8.1229, -2.5796], [-7.4159, 8.1193, -0.0274], [-10.5385, 18.2933, 0.0363], [-1.9471, 14.2672, 2.8084], [-5.911, 14.2714, 2.6], [-9.9816, 14.2565, 3.023], [-7.4253, 4.0731, -0.0291], [-10.5309, 14.2343, 0.0399], [-10.0266, 6.1003, -2.8061], [-2.1629, 6.1884, -2.9207], [-5.883, 6.2326, -2.4771], [-1.5226, 6.1047, -0.0809], [-4.5397, 16.2622, 0.0366], [-1.9721, 10.1533, 2.804], [-5.9258, 10.1622, 2.5861], [-9.9606, 10.1643, 3.0265], [-5.359, 10.17, 5.5993], [-10.5196, 10.1643, 0.0199], [-7.9368, 12.2026, 2.8089], [0.0618, 12.188, 2.5922], [-3.976, 12.2022, 3.0194], [-1.4511, 2.0324, -0.0293], [-4.5287, 12.1778, 0.0169], [-1.9642, 6.1019, 2.8065], [-5.9406, 6.0953, 2.6043], [-9.966, 6.0958, 3.0399], [-7.4375, 16.2598, -0.0083], [-10.5402, 6.0983, 0.0267], [-7.9475, 8.1247, 2.8135], [0.0492, 8.1295, 2.5987], [-3.9842, 8.1207, 3.0147], [-1.4691, 18.2963, 0.0914], [-4.4569, 8.0026, -0.2283], [-4.0372, 12.1959, -2.8205], [-7.9798, 12.1745, -3.0264], [-12.0434, 12.176, -2.6019], [-7.421, 12.1863, -0.0287], [-10.5241, 2.0342, 0.0249], [-10.0162, 14.2286, -2.808], [-2.0243, 14.2271, -3.0348], [-6.0444, 14.235, -2.5975], [-1.4565, 14.2307, -0.0281], [-4.4895, 4.1514, -0.0671], [-10.0046, 10.159, -2.8121], [-2.0557, 10.0872, -3.0473], [-5.9883, 10.0677, -2.5851], [-1.4424, 10.172, -0.0199], [-6.6039, 10.1731, -5.5964], [-5.9848, 18.2956, -0.0023], [-5.8991, 8.1313, -4.2865], [-2.1255, 8.1643, -1.3375], [-9.7632, 8.1277, -1.2726], [-10.2611, 8.1319, -4.3448], [-5.9825, 14.2224, 0.0071], [-3.8328, 14.222, 1.3453], [-2.1478, 4.0573, -1.3564], [-9.7766, 4.0699, -1.2813], [-8.1839, 14.2275, 1.2866], [-0.0091, 16.265, 0.0172], [-9.8836, 16.2662, 1.3911], [-8.1073, 6.0983, -1.3683], [-3.9993, 8.124, -2.8271], [-2.2173, 16.2435, 1.2879], [-5.967, 10.1299, -0.0031], [-3.8458, 10.1237, 1.3194], [-0.0813, 10.1509, 4.2755], [-7.7072, 10.1611, 4.3439], [-8.1744, 10.1566, 1.2757], [0.0037, 12.2005, -0.0044], [-9.8205, 12.1944, 1.3442], [-6.0569, 12.2013, 4.2757], [-1.7287, 12.2092, 4.3253], [-2.1891, 12.1979, 1.294], [-5.986, 6.0953, 0.0322], [-3.861, 6.1112, 1.3589], [-2.1517, 16.2773, -1.3279], [-9.7822, 16.2618, -1.2593], [-8.1986, 6.0967, 1.2737], [-0.0002, 8.1305, 0.0083], [-9.8325, 8.1325, 1.3522], [-6.0684, 8.1302, 4.2809], [-1.7213, 8.1353, 4.3433], [-2.2198, 8.1161, 1.2528], [-5.9771, 2.0538, 0.0015], [-5.9117, 12.2237, -4.2966], [-2.1535, 12.1962, -1.3491], [-9.7726, 12.1992, -1.283], [-10.2459, 12.2009, -4.3391], [-0.007, 4.0691, -0.0022], [-9.8333, 4.0651, 1.3508], [-8.1346, 14.2297, -1.3418], [-3.7941, 14.2309, -1.2839], [-2.2131, 4.0879, 1.2552], [-0.0023, -0.0002, -0.0056], [-11.9027, 10.1643, -4.2685], [-8.1064, 10.1541, -1.3594], [-3.7758, 10.1595, -1.2901], [-4.2814, 10.1919, -4.352]]}}}, {"form": 2, "energy, eV": {"r²SCAN": 0.02, "PBEsol": 0.04, "RPBE": 0.02}, "in r²SCAN": {"parts": [{"part": "Cu vacancy", "site's multiplicity and symmetry": "4, m"}, {"part": "Cu on Al's site", "site's multiplicity and symmetry": "2, 2/m"}], "the parts' distances from each other, from an antisite's lattice site": [4.48], "its vibrations' entropy over form 1's, with thermal expansion, in k": 0.0, "its share of these defects at 300 °C": 0.23}}, {"form": 3, "energy, eV": {"r²SCAN": 0.15, "PBEsol": 0.23, "RPBE": 0.13}, "in r²SCAN": {"parts": [{"part": "Al vacancy", "site's multiplicity and symmetry": "2, 2/m"}]}}, {"form": 4, "energy, eV": {"r²SCAN": 0.17, "PBEsol": 0.11, "RPBE": 0.12}, "in r²SCAN": {"parts": [{"part": "Cu vacancy", "site's multiplicity and symmetry": "4, m"}, {"part": "Cu on Al's site", "site's multiplicity and symmetry": "2, 2/m"}], "the parts' distances from each other, from an antisite's lattice site": [4.71], "its vibrations' entropy over form 1's, with thermal expansion, in k": 0.8, "its share of these defects at 300 °C": 0.06}}, {"form": 5, "energy, eV": {"r²SCAN": 0.56, "PBEsol": 0.67, "RPBE": 0.5}, "in r²SCAN": {"parts": [{"part": "Al vacancy", "site's multiplicity and symmetry": "4, m"}]}}, {"form": 6, "energy, eV": {"r²SCAN": 0.79, "PBEsol": 0.92, "RPBE": 0.67}, "in r²SCAN": {"parts": [{"part": "Al vacancy", "site's multiplicity and symmetry": "4, m"}]}}], "hops, with energies likewise": [{"hop": 1, "from form": 5, "to form": 3, "moves": ["Al goes 2.64 Å, from Al's site to Al's site"], "saddle, eV": {"r²SCAN": 0.9, "PBEsol": 0.93, "RPBE": 0.78}, "r²SCAN Vineyard prefactor from form 1, THz": 5.0}, {"hop": 2, "from form": 6, "to form": 3, "moves": ["Al goes 2.59 Å, from Al's site to Al's site"], "saddle, eV": {"r²SCAN": 0.93, "PBEsol": 1.0, "RPBE": 0.76}}, {"hop": 3, "from form": 5, "to form": 5, "moves": ["Al goes 2.6 Å, from Al's site to Al's site"], "saddle, eV": {"r²SCAN": 1.13, "PBEsol": 1.13, "RPBE": 0.95}, "r²SCAN Vineyard prefactor from form 1, THz": 7.6}, {"hop": 4, "from form": 5, "to form": 6, "moves": ["Al goes 2.9 Å, from Al's site to Al's site"], "saddle, eV": {"r²SCAN": 1.21, "PBEsol": 1.31, "RPBE": 1.01}, "r²SCAN Vineyard prefactor from form 1, THz": 1.4}], "directions": {"along a": {"the hops in one period of r²SCAN's route, each in some orientation and sense": [3, 1, 1], "limiting hop": {"r²SCAN": 3, "PBEsol": 3, "RPBE": 3}, "migration barrier, eV": {"r²SCAN": 1.13, "PBEsol": 1.13, "RPBE": 0.95, "spread": "0.19 eV, or 17% of their mean size"}, "form 1 isn't on this route, whose barrier from its own lowest form is, in eV": {"r²SCAN": 0.98, "PBEsol": 0.9, "RPBE": 0.82}, "activation energy, with its formation, eV": {"r²SCAN": 1.98, "PBEsol": 1.92, "RPBE": 1.63, "spread": "0.35 eV, or 19% of their mean size"}, "r²SCAN migration volume": 4.9, "rates": {"r²SCAN unstable mode, i THz": 3.6, "r²SCAN Vineyard prefactor from form 1, in the fixed cell, THz": 7.6, "prefactor with thermal expansion, as used, THz": 53.0, "log10 of the passages over one such saddle each way, per second, over the number of defects in the lowest form": {"100 °C": {"r²SCAN": -1.5, "PBEsol": -1.6, "RPBE": 0.9, "spread": 2.5}, "300 °C": {"r²SCAN": 3.8, "PBEsol": 3.7, "RPBE": 5.4, "spread": 1.7}, "400 °C": {"r²SCAN": 5.3, "PBEsol": 5.2, "RPBE": 6.6, "spread": 1.4}}}, "log10 of the defect's own diffusion coefficient at 300 °C, in cm²/s": {"r²SCAN": -11.1, "PBEsol": -11.2, "RPBE": -9.6}, "limiting saddle, in r²SCAN": {"moving atoms": [{"element": "Al", "off the straight line": 0.01, "neighbours": {"Cu": "2 at 2.32, 2 at 3.12", "Al": "2 at 2.97, 2 at 3.04, 2 at 3.10"}, "Bader charge": 1.4, "Bader volume": 12.1}], "structure": {"elements, in order": "Al49Cu50", "positions": [[-4.135, 8.082, -2.7653], [-11.9975, 8.1254, -2.5784], [-7.4518, 8.1309, -0.0555], [-10.534, 18.2935, 0.0448], [-2.0631, 14.2833, 2.8605], [-5.8534, 14.3209, 2.6318], [-9.9595, 14.2611, 3.0375], [-7.4111, 4.0482, 0.0149], [-10.5211, 14.2314, 0.0423], [-9.9082, 6.1474, -2.8575], [-2.0452, 6.1043, -3.0447], [-7.0232, 7.1103, -2.817], [-1.4408, 6.1001, -0.0454], [-4.5228, 16.2627, 0.0515], [-1.9559, 10.1696, 2.7928], [-5.9211, 10.1705, 2.6057], [-9.9693, 10.1806, 3.028], [-5.3617, 10.1539, 5.6058], [-10.5114, 10.1515, -0.0113], [-7.9304, 12.2071, 2.8138], [0.0484, 12.2355, 2.5858], [-3.9941, 12.2208, 3.0077], [-1.4557, 2.0338, -0.0309], [-4.5439, 12.1822, -0.0094], [-1.9599, 6.0974, 2.802], [-5.9292, 6.0952, 2.5991], [-9.9724, 6.0953, 3.0369], [-7.4225, 16.2642, -0.0211], [-10.5401, 6.108, -0.005], [-7.9467, 8.1322, 2.8196], [0.0652, 8.1347, 2.5854], [-3.9782, 8.1344, 3.0239], [-1.4346, 18.2859, 0.0046], [-4.5522, 8.1295, 0.0219], [-4.0449, 12.1863, -2.814], [-7.9808, 12.1724, -3.0079], [-12.0233, 12.1583, -2.5862], [-7.4312, 12.2115, 0.009], [-10.5193, 2.0319, 0.0305], [-10.0188, 14.2242, -2.7933], [-2.0053, 14.2127, -3.0285], [-6.0538, 14.2232, -2.6062], [-1.4636, 14.2423, 0.0112], [-4.5461, 4.0758, 0.017], [-9.9124, 10.1105, -2.8605], [-2.0157, 10.1324, -3.0379], [-6.1226, 10.072, -2.6327], [-1.4541, 10.1623, -0.0427], [-6.6311, 10.1818, -5.6385], [-5.9778, 18.2825, 0.0425], [-5.8101, 8.2204, -4.4466], [-2.1546, 8.1353, -1.3702], [-9.7219, 8.1375, -1.3358], [-10.2864, 8.1292, -4.3717], [-5.9808, 14.2302, 0.0072], [-3.823, 14.1804, 1.2742], [-2.1571, 4.0573, -1.3631], [-9.7957, 4.0426, -1.3009], [-8.1656, 14.2365, 1.3144], [-0.003, 16.2541, 0.0002], [-9.8208, 16.2583, 1.3698], [-8.2319, 6.01, -1.1768], [-3.7558, 6.1006, -1.2507], [-2.2539, 16.2563, 1.3357], [-5.9943, 10.1633, -0.0083], [-3.8451, 10.1643, 1.3283], [-0.0823, 10.1575, 4.2774], [-7.7082, 10.1558, 4.3482], [-8.176, 10.1583, 1.3065], [-0.0001, 12.1969, 0.0001], [-9.8229, 12.1873, 1.3452], [-6.0636, 12.1885, 4.2943], [-1.7334, 12.1982, 4.3217], [-2.1877, 12.1837, 1.2881], [-5.9969, 6.1112, -0.0423], [-3.8516, 6.0999, 1.3423], [-2.1535, 16.2667, -1.335], [-9.7731, 16.2668, -1.2676], [-8.1657, 6.0993, 1.3362], [0.003, 8.1396, 0.0], [-9.8212, 8.1269, 1.3346], [-6.0559, 8.1297, 4.2809], [-1.7412, 8.1305, 4.2861], [-2.2017, 8.1269, 1.2675], [-5.9875, 2.0328, -0.0001], [-5.9114, 12.205, -4.2947], [-2.152, 12.2064, -1.3456], [-9.7874, 12.2104, -1.2883], [-10.2416, 12.1956, -4.3222], [-0.0025, 4.0629, 0.005], [-9.8253, 4.0723, 1.345], [-8.1298, 14.2298, -1.3284], [-3.7987, 14.2351, -1.3072], [-2.1993, 4.0738, 1.2743], [0.0027, 0.0028, -0.005], [-11.8852, 10.1725, -4.26], [-8.1525, 10.214, -1.2744], [-3.8097, 10.1569, -1.3149], [-4.2465, 10.1873, -4.3223]]}}}, "along b": {"the hops in one period of r²SCAN's route, each in some orientation and sense": [1, 1], "limiting hop": {"r²SCAN": 1, "PBEsol": 1, "RPBE": 1}, "migration barrier, eV": {"r²SCAN": 0.9, "PBEsol": 0.93, "RPBE": 0.78, "spread": "0.15 eV, or 17% of their mean size"}, "form 1 isn't on this route, whose barrier from its own lowest form is, in eV": {"r²SCAN": 0.75, "PBEsol": 0.69, "RPBE": 0.65}, "activation energy, with its formation, eV": {"r²SCAN": 1.76, "PBEsol": 1.71, "RPBE": 1.47, "spread": "0.29 eV, or 18% of their mean size"}, "r²SCAN migration volume": 3.2, "rates": {"r²SCAN unstable mode, i THz": 3.1, "r²SCAN Vineyard prefactor from form 1, in the fixed cell, THz": 5.0, "prefactor with thermal expansion, as used, THz": 17.0, "log10 of the passages over one such saddle each way, per second, over the number of defects in the lowest form": {"100 °C": {"r²SCAN": 1.0, "PBEsol": 0.7, "RPBE": 2.7, "spread": 2.0}, "300 °C": {"r²SCAN": 5.3, "PBEsol": 5.1, "RPBE": 6.4, "spread": 1.3}, "400 °C": {"r²SCAN": 6.5, "PBEsol": 6.3, "RPBE": 7.4, "spread": 1.1}}}, "log10 of the defect's own diffusion coefficient at 300 °C, in cm²/s": {"r²SCAN": -10.2, "PBEsol": -10.4, "RPBE": -9.2}, "limiting saddle, in r²SCAN": {"moving atoms": [{"element": "Al", "off the straight line": 0.42, "neighbours": {"Cu": "1 at 2.32, 1 at 2.37, 1 at 2.53, 1 at 2.81", "Al": "1 at 2.65, 1 at 2.86"}, "Bader charge": 1.39, "Bader volume": 10.7}], "structure": {"elements, in order": "Al49Cu50", "positions": [[-4.0763, 8.132, -2.7926], [-11.9498, 8.1716, -2.5813], [-7.4512, 8.1261, -0.0931], [-10.5809, 18.3024, 0.0262], [-1.9843, 14.2424, 2.8311], [-5.9211, 14.2599, 2.6119], [-9.9543, 14.2715, 3.0422], [-7.4395, 4.034, 0.0367], [-10.5279, 14.2276, 0.0359], [-9.8953, 6.1919, -2.8798], [-2.0101, 6.1244, -3.0258], [-6.1153, 6.1744, -2.5945], [-1.4423, 6.0989, -0.0309], [-4.5676, 16.2795, 0.0725], [-1.9652, 10.1598, 2.8176], [-5.9376, 10.1682, 2.5746], [-9.9963, 10.1562, 3.0183], [-5.4292, 10.1714, 5.4683], [-10.5066, 10.1518, -0.0709], [-7.9734, 12.2054, 2.8292], [0.0519, 12.2131, 2.5987], [-3.9805, 12.1994, 3.0286], [-1.4466, 2.0325, -0.0131], [-4.5319, 12.1942, 0.0204], [-1.9639, 6.1056, 2.8202], [-5.9342, 6.0876, 2.5867], [-9.9812, 6.097, 3.0355], [-7.4186, 16.2539, -0.0529], [-10.5187, 6.1093, -0.0207], [-7.959, 8.1182, 2.7919], [0.0386, 8.1313, 2.599], [-3.9685, 8.1345, 3.0326], [-1.4552, 18.2986, 0.0101], [-4.5447, 8.1287, 0.0236], [-4.0396, 12.1864, -2.795], [-7.9847, 12.2035, -2.9889], [-11.997, 12.1256, -2.5828], [-7.4263, 12.2174, 0.0179], [-10.4918, 2.0099, 0.0723], [-10.031, 14.2074, -2.7907], [-1.9982, 14.2055, -3.0164], [-6.043, 14.2318, -2.5913], [-1.451, 14.2247, -0.014], [-4.5398, 4.0663, 0.0266], [-8.996, 9.5386, -3.2715], [-1.9778, 10.1449, -3.0508], [-6.1167, 10.0936, -2.5849], [-1.4446, 10.1621, -0.0371], [-6.6276, 10.1649, -5.5485], [-6.0299, 18.3301, 0.0713], [-5.9396, 8.1381, -4.2702], [-2.1389, 8.1285, -1.3714], [-9.7046, 8.1264, -1.2979], [-10.3899, 8.0649, -4.4989], [-5.9815, 14.2277, 0.0067], [-3.8388, 14.22, 1.3467], [-2.1458, 4.0575, -1.3459], [-9.7944, 4.0438, -1.2885], [-8.1806, 14.2348, 1.3025], [-0.0106, 16.2526, 0.0037], [-9.8326, 16.238, 1.3611], [-8.1634, 6.0243, -1.2642], [-3.7925, 6.0951, -1.2821], [-2.2073, 16.2555, 1.3022], [-5.9871, 10.1591, -0.0145], [-3.8427, 10.1635, 1.3432], [-0.0964, 10.1578, 4.2959], [-7.736, 10.1521, 4.3188], [-8.1806, 10.157, 1.3208], [0.0074, 12.1813, -0.0056], [-9.8361, 12.1803, 1.3407], [-6.0747, 12.2192, 4.2765], [-1.7342, 12.1878, 4.3521], [-2.1922, 12.1905, 1.2814], [-5.9939, 6.0946, -0.005], [-3.8375, 6.0992, 1.3431], [-2.162, 16.2722, -1.3261], [-9.7855, 16.2679, -1.2763], [-8.1893, 6.0969, 1.3025], [0.0127, 8.1362, -0.018], [-9.8454, 8.1322, 1.3436], [-6.0675, 8.1122, 4.2216], [-1.7532, 8.1369, 4.3696], [-2.1962, 8.133, 1.2634], [-5.9915, 2.0279, 0.011], [-5.9045, 12.2106, -4.2682], [-2.137, 12.2034, -1.3559], [-9.7754, 12.2241, -1.285], [-10.1998, 12.1241, -4.2658], [0.0063, 4.0627, 0.0098], [-9.8232, 4.0778, 1.3375], [-8.1327, 14.242, -1.3332], [-3.7967, 14.2423, -1.2731], [-2.1875, 4.0707, 1.2906], [-0.004, 0.0123, -0.0062], [-11.7928, 10.148, -4.2413], [-8.1859, 10.2427, -1.2195], [-3.7743, 10.1639, -1.2878], [-4.2714, 10.172, -4.3153]]}}}, "along c": {"note": "In r²SCAN the lowest routes run no nearer than 55° to this direction, and count by their component. To go straight that way takes a higher hop.", "the hops in one period of r²SCAN's route, each in some orientation and sense": [3, 1, 1], "limiting hop": {"r²SCAN": 3, "PBEsol": 3, "RPBE": 3}, "energies and rates": "the same as along a", "log10 of the defect's own diffusion coefficient at 300 °C, in cm²/s": {"r²SCAN": -11.6, "PBEsol": -11.7, "RPBE": -10.1}}}, "for reference, copper's vacancy, calculated alike": {"migration barrier, eV": {"r²SCAN": 0.81, "PBEsol": 0.82, "RPBE": 0.69}, "activation energy, with its formation, eV": {"r²SCAN": 1.96, "PBEsol": 2.07, "RPBE": 1.68}}, "run_times": ["r²SCAN relaxation of the crystal, and its stresses in each functional, in our DFT code (10 atoms): 344 s on 16 vCPUs (AMD EPYC).", "r²SCAN relaxation in our DFT code (100 atoms): 18 s on 16 vCPUs (AMD EPYC).", "r²SCAN single point, with a search for lower electronic states, in our DFT code (100 atoms): 215 s on 16 vCPUs (AMD EPYC).", "PBEsol single point, with a search for lower electronic states, in our DFT code, 9 runs (99 to 100 atoms): 12 to 25 s each on one H200.", "RPBE single point, with a search for lower electronic states, in our DFT code, 10 runs (99 to 100 atoms): 12 to 23 s each on one H200.", "r²SCAN vibrations in our DFT code, 5 runs (99 to 100 atoms): 30 to 661 s each on one H200.", "search for forms and paths on a learned potential (99 atoms): 4,371 s on 16 vCPUs (AMD EPYC).", "r²SCAN single points on proposed structures in our DFT code, 8 runs (99 atoms): 127 to 337 s each on 16 vCPUs (AMD EPYC).", "r²SCAN relaxation in our DFT code, 7 runs (99 atoms): 8 to 14 s each on one H200.", "r²SCAN climbing-image elastic band in our DFT code, 4 runs (99 atoms): 19 to 25 s each on one H200.", "r²SCAN single point, with a search for lower electronic states, in our DFT code, 10 runs (99 atoms): 16 to 24 s each on one H200.", "RPBE single point, with a search for lower electronic states, in our DFT code (99 atoms): 12 s on one H100.", "PBEsol single point, with a search for lower electronic states, in our DFT code, 2 runs (99 atoms): 12 to 16 s each on one H100."]}